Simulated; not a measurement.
{"series": "On bare bixbyite Y₂O₃(111), HL hands one L to one Y atom, while the rest of it bonds to an O atom", "what_changes": "the ligand L", "about": "These values are gathered from the members' own records, and the series may have further members that aren't given here. A pair of members is compared in the methods that have both. The methods disagree on it if two put it in opposite orders, each by more than any stated margin, and it's otherwise too close to tell if one is within that margin. Signs are counted likewise. A percentage is null where the mean size is within the margin. Agreement between methods doesn't show that they're right.", "quantities": [{"quantity": "the barrier from the lowest earlier minimum on the surface to the saddle, in eV", "methods_and_checks": ["A model of a step in thermal atomic layer etching. Materials and reagents are varied systematically, so this pair needn't be a known or workable etch. A star marks what is bound to the surface. Each gas is the one written molecule, though some would condense or form dimers, as those of Al and Ga do strongly. Plane-wave PAW DFT on slabs in the DFT code, with no zero-point terms. A learned potential proposed the structures, r²SCAN+rVV10 converged them, and any other method is a single point on those. This sort of step hasn't been checked against measurements on surfaces. RPBE has no dispersion term, so can put a state that dispersion binds, as it does a large adsorbed molecule, far too high. The methods' agreement is therefore also counted without it. A search with twice the effort and another seed led DFT to a highest saddle or a product over 0.1 eV lower in 8 of 28 repeated cases (by up to 1.19 eV), and to another sort of outcome in 3. On bare oxides alone, it found a lower one in 4 of 7."], "members": [{"member": "acac", "note": "O* + Hacac → O–H* + acac*. acac is acetylacetonate. H goes to a bridging O of the same Y atom. Its own record lists a doubt.", "r²SCAN+rVV10": 0.16, "HSE06-D3(BJ)": 0.15, "rev-vdW-DF2": 0.16, "RPBE": 0.09, "ωB97M-V": 0.16}, {"member": "acnac", "note": "O* + Hacnac → O–H* + acnac*. acnac is 4-iminopent-2-en-2-olate. H goes to a bridging O of the same Y atom. The ligand lands beside the reacting atom.", "r²SCAN+rVV10": 0.06, "HSE06-D3(BJ)": 0.05, "rev-vdW-DF2": 0.01, "RPBE": -0.34, "ωB97M-V": 0.14}, {"member": "hfac", "note": "O* + Hhfac → O–H* + hfac*. hfac is hexafluoroacetylacetonate. H goes to a bridging O of the same Y atom. A path with no barrier was found."}], "agreement": {"margin": 0.03, "all methods but RPBE": {"on_each_member's_sign": {"agree": 1, "disagree": 0, "too_close_to_tell": 1}, "on_each_pair's_order": {"agree": 0, "disagree": 0, "too_close_to_tell": 1}}, "all methods": {"on_each_member's_sign": {"agree": 1, "disagree": 1}, "on_each_pair's_order": {"agree": 0, "disagree": 0, "too_close_to_tell": 1}}, "HSE06-D3(BJ) against r²SCAN+rVV10": {"on_each_member's_sign": {"agree": 2, "disagree": 0}, "on_each_pair's_order": {"agree": 1, "disagree": 0}, "mean_difference": -0.01, "mean_absolute_difference_as_percent_of_the_mean_size": 9.1, "mean_absolute_difference_in_changes_between_members_as_percent_of_their_mean_size": 0.0}, "rev-vdW-DF2 against r²SCAN+rVV10": {"on_each_member's_sign": {"agree": 1, "disagree": 0, "too_close_to_tell": 1}, "on_each_pair's_order": {"agree": 1, "disagree": 0}, "mean_difference": -0.025, "mean_absolute_difference_as_percent_of_the_mean_size": 22.7, "mean_absolute_difference_in_changes_between_members_as_percent_of_their_mean_size": 50.0}, "ωB97M-V against r²SCAN+rVV10": {"on_each_member's_sign": {"agree": 2, "disagree": 0}, "on_each_pair's_order": {"agree": 0, "disagree": 0, "too_close_to_tell": 1}, "mean_difference": 0.04, "mean_absolute_difference_as_percent_of_the_mean_size": 36.4, "mean_absolute_difference_in_changes_between_members_as_percent_of_their_mean_size": 80.0}, "RPBE against r²SCAN+rVV10": {"on_each_member's_sign": {"agree": 1, "disagree": 1}, "on_each_pair's_order": {"agree": 1, "disagree": 0}, "mean_difference": -0.235, "mean_absolute_difference_as_percent_of_the_mean_size": 213.6, "mean_absolute_difference_in_changes_between_members_as_percent_of_their_mean_size": 330.0}}}, {"quantity": "the largest rise on the whole way from the reactants to the products, any desorption included, in eV", "methods_and_checks": ["A model of a step in thermal atomic layer etching. Materials and reagents are varied systematically, so this pair needn't be a known or workable etch. A star marks what is bound to the surface. Each gas is the one written molecule, though some would condense or form dimers, as those of Al and Ga do strongly. Plane-wave PAW DFT on slabs in the DFT code, with no zero-point terms. A learned potential proposed the structures, r²SCAN+rVV10 converged them, and any other method is a single point on those. This sort of step hasn't been checked against measurements on surfaces. RPBE has no dispersion term, so can put a state that dispersion binds, as it does a large adsorbed molecule, far too high. The methods' agreement is therefore also counted without it. A search with twice the effort and another seed led DFT to a highest saddle or a product over 0.1 eV lower in 8 of 28 repeated cases (by up to 1.19 eV), and to another sort of outcome in 3. On bare oxides alone, it found a lower one in 4 of 7."], "members": [{"member": "acac", "note": "O* + Hacac → O–H* + acac*. acac is acetylacetonate. H goes to a bridging O of the same Y atom. Its own record lists a doubt.", "r²SCAN+rVV10": 0.16, "HSE06-D3(BJ)": 0.15, "rev-vdW-DF2": 0.16, "RPBE": 0.09, "ωB97M-V": 0.16}, {"member": "acnac", "note": "O* + Hacnac → O–H* + acnac*. acnac is 4-iminopent-2-en-2-olate. H goes to a bridging O of the same Y atom. The ligand lands beside the reacting atom.", "r²SCAN+rVV10": 0.06, "HSE06-D3(BJ)": 0.05, "rev-vdW-DF2": 0.01, "RPBE": 0.0, "ωB97M-V": 0.14}, {"member": "hfac", "note": "O* + Hhfac → O–H* + hfac*. hfac is hexafluoroacetylacetonate. H goes to a bridging O of the same Y atom. No saddle was found on its path.", "r²SCAN+rVV10": 0.0}], "agreement": {"margin": 0.03, "all methods but RPBE": {"on_each_member's_sign": {"agree": 1, "disagree": 0, "too_close_to_tell": 1}, "on_each_pair's_order": {"agree": 0, "disagree": 0, "too_close_to_tell": 1}}, "all methods": {"on_each_member's_sign": {"agree": 1, "disagree": 0, "too_close_to_tell": 1}, "on_each_pair's_order": {"agree": 0, "disagree": 0, "too_close_to_tell": 1}}, "HSE06-D3(BJ) against r²SCAN+rVV10": {"on_each_member's_sign": {"agree": 2, "disagree": 0}, "on_each_pair's_order": {"agree": 1, "disagree": 0}, "mean_difference": -0.01, "mean_absolute_difference_as_percent_of_the_mean_size": 9.1, "mean_absolute_difference_in_changes_between_members_as_percent_of_their_mean_size": 0.0}, "rev-vdW-DF2 against r²SCAN+rVV10": {"on_each_member's_sign": {"agree": 1, "disagree": 0, "too_close_to_tell": 1}, "on_each_pair's_order": {"agree": 1, "disagree": 0}, "mean_difference": -0.025, "mean_absolute_difference_as_percent_of_the_mean_size": 22.7, "mean_absolute_difference_in_changes_between_members_as_percent_of_their_mean_size": 50.0}, "ωB97M-V against r²SCAN+rVV10": {"on_each_member's_sign": {"agree": 2, "disagree": 0}, "on_each_pair's_order": {"agree": 0, "disagree": 0, "too_close_to_tell": 1}, "mean_difference": 0.04, "mean_absolute_difference_as_percent_of_the_mean_size": 36.4, "mean_absolute_difference_in_changes_between_members_as_percent_of_their_mean_size": 80.0}, "RPBE against r²SCAN+rVV10": {"on_each_member's_sign": {"agree": 1, "disagree": 0, "too_close_to_tell": 1}, "on_each_pair's_order": {"agree": 1, "disagree": 0}, "mean_difference": -0.065, "mean_absolute_difference_as_percent_of_the_mean_size": 59.1, "mean_absolute_difference_in_changes_between_members_as_percent_of_their_mean_size": 10.0}}}, {"quantity": "the saddle's energy from the gas, in eV", "methods_and_checks": ["A model of a step in thermal atomic layer etching. Materials and reagents are varied systematically, so this pair needn't be a known or workable etch. A star marks what is bound to the surface. Each gas is the one written molecule, though some would condense or form dimers, as those of Al and Ga do strongly. Plane-wave PAW DFT on slabs in the DFT code, with no zero-point terms. A learned potential proposed the structures, r²SCAN+rVV10 converged them, and any other method is a single point on those. This sort of step hasn't been checked against measurements on surfaces. RPBE has no dispersion term, so can put a state that dispersion binds, as it does a large adsorbed molecule, far too high. The methods' agreement is therefore also counted without it. A search with twice the effort and another seed led DFT to a highest saddle or a product over 0.1 eV lower in 8 of 28 repeated cases (by up to 1.19 eV), and to another sort of outcome in 3. On bare oxides alone, it found a lower one in 4 of 7."], "members": [{"member": "acac", "note": "O* + Hacac → O–H* + acac*. acac is acetylacetonate. H goes to a bridging O of the same Y atom. Its own record lists a doubt.", "r²SCAN+rVV10": -1.5, "HSE06-D3(BJ)": -1.49, "rev-vdW-DF2": -1.24, "RPBE": 0.01, "ωB97M-V": -1.57}, {"member": "acnac", "note": "O* + Hacnac → O–H* + acnac*. acnac is 4-iminopent-2-en-2-olate. H goes to a bridging O of the same Y atom. The ligand lands beside the reacting atom.", "r²SCAN+rVV10": -1.86, "HSE06-D3(BJ)": -1.87, "rev-vdW-DF2": -1.65, "RPBE": -0.67, "ωB97M-V": -1.85}, {"member": "hfac", "note": "O* + Hhfac → O–H* + hfac*. hfac is hexafluoroacetylacetonate. H goes to a bridging O of the same Y atom. A path with no barrier was found."}], "agreement": {"margin": 0.03, "all methods but RPBE": {"on_each_member's_sign": {"agree": 2, "disagree": 0}, "on_each_pair's_order": {"agree": 1, "disagree": 0}}, "all methods": {"on_each_member's_sign": {"agree": 1, "disagree": 0, "too_close_to_tell": 1}, "on_each_pair's_order": {"agree": 1, "disagree": 0}}, "HSE06-D3(BJ) against r²SCAN+rVV10": {"on_each_member's_sign": {"agree": 2, "disagree": 0}, "on_each_pair's_order": {"agree": 1, "disagree": 0}, "mean_difference": 0.0, "mean_absolute_difference_as_percent_of_the_mean_size": 0.6, "mean_absolute_difference_in_changes_between_members_as_percent_of_their_mean_size": 5.6}, "rev-vdW-DF2 against r²SCAN+rVV10": {"on_each_member's_sign": {"agree": 2, "disagree": 0}, "on_each_pair's_order": {"agree": 1, "disagree": 0}, "mean_difference": 0.235, "mean_absolute_difference_as_percent_of_the_mean_size": 14.0, "mean_absolute_difference_in_changes_between_members_as_percent_of_their_mean_size": 13.9}, "ωB97M-V against r²SCAN+rVV10": {"on_each_member's_sign": {"agree": 2, "disagree": 0}, "on_each_pair's_order": {"agree": 1, "disagree": 0}, "mean_difference": -0.03, "mean_absolute_difference_as_percent_of_the_mean_size": 2.4, "mean_absolute_difference_in_changes_between_members_as_percent_of_their_mean_size": 22.2}, "RPBE against r²SCAN+rVV10": {"on_each_member's_sign": {"agree": 1, "disagree": 0, "too_close_to_tell": 1}, "on_each_pair's_order": {"agree": 1, "disagree": 0}, "mean_difference": 1.35, "mean_absolute_difference_as_percent_of_the_mean_size": 80.4, "mean_absolute_difference_in_changes_between_members_as_percent_of_their_mean_size": 88.9}}}, {"quantity": "the adsorption energy, in eV", "methods_and_checks": ["A model of a step in thermal atomic layer etching. Materials and reagents are varied systematically, so this pair needn't be a known or workable etch. A star marks what is bound to the surface. Each gas is the one written molecule, though some would condense or form dimers, as those of Al and Ga do strongly. Plane-wave PAW DFT on slabs in the DFT code, with no zero-point terms. A learned potential proposed the structures, r²SCAN+rVV10 converged them, and any other method is a single point on those. This sort of step hasn't been checked against measurements on surfaces. RPBE has no dispersion term, so can put a state that dispersion binds, as it does a large adsorbed molecule, far too high. The methods' agreement is therefore also counted without it. A search with twice the effort and another seed led DFT to a highest saddle or a product over 0.1 eV lower in 8 of 28 repeated cases (by up to 1.19 eV), and to another sort of outcome in 3. On bare oxides alone, it found a lower one in 4 of 7."], "members": [{"member": "acac", "note": "O* + Hacac → O–H* + acac*. acac is acetylacetonate. Its own record lists a doubt. ", "r²SCAN+rVV10": -1.67, "HSE06-D3(BJ)": -1.64, "rev-vdW-DF2": -1.4, "RPBE": -0.09, "ωB97M-V": -1.73}, {"member": "acnac", "note": "O* + Hacnac → O–H* + acnac*. acnac is 4-iminopent-2-en-2-olate. The ligand lands beside the reacting atom.", "r²SCAN+rVV10": -1.92, "HSE06-D3(BJ)": -1.92, "rev-vdW-DF2": -1.66, "RPBE": -0.33, "ωB97M-V": -2.0}], "agreement": {"margin": 0.03, "all methods but RPBE": {"on_each_member's_sign": {"agree": 2, "disagree": 0}, "on_each_pair's_order": {"agree": 1, "disagree": 0}}, "all methods": {"on_each_member's_sign": {"agree": 2, "disagree": 0}, "on_each_pair's_order": {"agree": 1, "disagree": 0}}, "HSE06-D3(BJ) against r²SCAN+rVV10": {"on_each_member's_sign": {"agree": 2, "disagree": 0}, "on_each_pair's_order": {"agree": 1, "disagree": 0}, "mean_difference": 0.015, "mean_absolute_difference_as_percent_of_the_mean_size": 0.8, "mean_absolute_difference_in_changes_between_members_as_percent_of_their_mean_size": 12.0}, "rev-vdW-DF2 against r²SCAN+rVV10": {"on_each_member's_sign": {"agree": 2, "disagree": 0}, "on_each_pair's_order": {"agree": 1, "disagree": 0}, "mean_difference": 0.265, "mean_absolute_difference_as_percent_of_the_mean_size": 14.8, "mean_absolute_difference_in_changes_between_members_as_percent_of_their_mean_size": 4.0}, "ωB97M-V against r²SCAN+rVV10": {"on_each_member's_sign": {"agree": 2, "disagree": 0}, "on_each_pair's_order": {"agree": 1, "disagree": 0}, "mean_difference": -0.07, "mean_absolute_difference_as_percent_of_the_mean_size": 3.9, "mean_absolute_difference_in_changes_between_members_as_percent_of_their_mean_size": 8.0}, "RPBE against r²SCAN+rVV10": {"on_each_member's_sign": {"agree": 2, "disagree": 0}, "on_each_pair's_order": {"agree": 1, "disagree": 0}, "mean_difference": 1.58, "mean_absolute_difference_as_percent_of_the_mean_size": 88.3, "mean_absolute_difference_in_changes_between_members_as_percent_of_their_mean_size": 4.0}}}, {"quantity": "the reaction energy, in eV", "methods_and_checks": ["A model of a step in thermal atomic layer etching. Materials and reagents are varied systematically, so this pair needn't be a known or workable etch. A star marks what is bound to the surface. Each gas is the one written molecule, though some would condense or form dimers, as those of Al and Ga do strongly. Plane-wave PAW DFT on slabs in the DFT code, with no zero-point terms. A learned potential proposed the structures, r²SCAN+rVV10 converged them, and any other method is a single point on those. This sort of step hasn't been checked against measurements on surfaces. RPBE has no dispersion term, so can put a state that dispersion binds, as it does a large adsorbed molecule, far too high. The methods' agreement is therefore also counted without it. A search with twice the effort and another seed led DFT to a highest saddle or a product over 0.1 eV lower in 8 of 28 repeated cases (by up to 1.19 eV), and to another sort of outcome in 3. On bare oxides alone, it found a lower one in 4 of 7."], "members": [{"member": "acac", "note": "O* + Hacac → O–H* + acac*. acac is acetylacetonate. It's to the lowest product that was found, and not the path's own. In that product the ligand is mainly on another metal atom than the reacting one. Its own record lists a doubt.", "r²SCAN+rVV10": -3.44, "HSE06-D3(BJ)": -3.46, "rev-vdW-DF2": -3.04, "RPBE": -1.81, "ωB97M-V": -3.67}, {"member": "acnac", "note": "O* + Hacnac → O–H* + acnac*. acnac is 4-iminopent-2-en-2-olate. It's to the lowest product that was found, and not the path's own. In that product the ligand is mainly on another metal atom than the reacting one.", "r²SCAN+rVV10": -2.99, "HSE06-D3(BJ)": -3.02, "rev-vdW-DF2": -2.6, "RPBE": -1.3, "ωB97M-V": -3.21}, {"member": "hfac", "note": "O* + Hhfac → O–H* + hfac*. hfac is hexafluoroacetylacetonate. It's to the lowest product that was found, and not the path's own. In that product the ligand is mainly on another metal atom than the reacting one.", "r²SCAN+rVV10": -3.97, "HSE06-D3(BJ)": -3.88, "rev-vdW-DF2": -3.48, "RPBE": -2.2, "ωB97M-V": -4.12}], "agreement": {"margin": 0.03, "all methods but RPBE": {"on_each_member's_sign": {"agree": 3, "disagree": 0}, "on_each_pair's_order": {"agree": 3, "disagree": 0}}, "all methods": {"on_each_member's_sign": {"agree": 3, "disagree": 0}, "on_each_pair's_order": {"agree": 3, "disagree": 0}}, "HSE06-D3(BJ) against r²SCAN+rVV10": {"on_each_member's_sign": {"agree": 3, "disagree": 0}, "on_each_pair's_order": {"agree": 3, "disagree": 0}, "mean_difference": 0.0133, "mean_absolute_difference_as_percent_of_the_mean_size": 1.3, "mean_absolute_difference_in_changes_between_members_as_percent_of_their_mean_size": 12.2}, "rev-vdW-DF2 against r²SCAN+rVV10": {"on_each_member's_sign": {"agree": 3, "disagree": 0}, "on_each_pair's_order": {"agree": 3, "disagree": 0}, "mean_difference": 0.427, "mean_absolute_difference_as_percent_of_the_mean_size": 12.3, "mean_absolute_difference_in_changes_between_members_as_percent_of_their_mean_size": 10.2}, "ωB97M-V against r²SCAN+rVV10": {"on_each_member's_sign": {"agree": 3, "disagree": 0}, "on_each_pair's_order": {"agree": 3, "disagree": 0}, "mean_difference": -0.2, "mean_absolute_difference_as_percent_of_the_mean_size": 5.8, "mean_absolute_difference_in_changes_between_members_as_percent_of_their_mean_size": 8.2}, "RPBE against r²SCAN+rVV10": {"on_each_member's_sign": {"agree": 3, "disagree": 0}, "on_each_pair's_order": {"agree": 3, "disagree": 0}, "mean_difference": 1.7, "mean_absolute_difference_as_percent_of_the_mean_size": 48.9, "mean_absolute_difference_in_changes_between_members_as_percent_of_their_mean_size": 14.3}}}]}